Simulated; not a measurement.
{"material": "amorphous Si₇₉Sc₁₁Ti₁₀ oxide", "family": "silicate, aluminate and oxynitride glasses", "design": {"Al": 0, "Mg": 0, "Sr": 0, "La": 0, "Y": 0, "Sc": 11, "Ta": 0, "Ti": 10, "nitrogen": 0}, "nominal_atomic_percent": {"Si": 26.82, "Sc": 3.73, "Ti": 3.4, "O": 66.04}, "method": "One small cell of this glass, which a learned potential quenched from the melt. r²SCAN in the DFT code relaxed the atoms without spin, in a cell whose volume the potential had set, and HSE06 was run on the result. A gap lies between a cell's highest filled and lowest empty levels at Γ, so tail and defect states count. The formation energy is from the elements' crystals and O₂ and N₂ molecules, with no correction. The quench is many orders of magnitude faster than any real melt's, and the glass has no hydrogen or pores, so a deposited film may be denser or lighter. This composition may crystallise or unmix when it is really melted.", "check_against_measurements": "None of these values has been checked against measurements.", "atoms_in_the_cell": {"O": 52, "Sc": 4, "Si": 21, "Ti": 2}, "shows_crystalline_order": false, "formation_energy_ev_per_atom": -2.997, "r2scan_gap_ev": 3.157, "hse06_gap_ev": 4.455, "relaxation": {"converged": true, "steps": 10, "energy_change_ev": -0.198, "largest_force_left_ev_per_angstrom": 0.023}, "structure_from_the_learned_potential": {"cubic_cell_side_angstrom": 10.633, "positions_angstrom": {"O": [[0.426, 4.4, 7.13], [2.024, 9.942, 7.65], [0.048, 7.934, 10.312], [2.553, 7.869, 0.566], [8.492, 8.799, 5.781], [2.6, 8.021, 5.968], [4.153, 6.38, 4.771], [9.693, 2.412, 5.932], [10.021, 9.573, 3.062], [3.114, 8.143, 3.227], [4.865, 9.0, 4.99], [8.227, 4.43, 7.221], [5.814, 5.244, 2.979], [5.998, 9.526, 0.317], [5.258, 4.224, 0.541], [3.595, 5.846, 1.841], [7.229, 3.628, 9.531], [5.687, 0.167, 8.642], [5.785, 6.853, 0.823], [1.155, 6.584, 2.41], [3.459, 1.405, 6.949], [2.439, 2.182, 2.778], [0.064, 0.251, 9.976], [1.648, 2.873, 5.296], [0.468, 4.118, 2.275], [8.098, 7.968, 0.322], [6.794, 8.549, 2.619], [9.095, 6.409, 8.965], [9.024, 5.95, 5.409], [5.449, 1.14, 5.537], [0.936, 1.774, 7.544], [10.496, 10.485, 5.434], [8.035, 0.252, 9.966], [9.568, 5.91, 0.981], [0.155, 8.228, 6.918], [0.892, 2.214, 0.723], [4.92, 2.867, 8.75], [7.456, 0.154, 4.101], [2.006, 7.426, 8.573], [9.257, 2.223, 8.756], [1.295, 5.644, 10.614], [2.52, 1.095, 9.466], [2.244, 0.061, 1.161], [5.964, 1.634, 0.184], [7.125, 2.135, 7.237], [10.567, 1.552, 3.178], [4.305, 0.498, 3.087], [9.355, 10.341, 7.78], [4.514, 3.789, 4.79], [6.384, 5.532, 5.598], [1.864, 10.538, 3.788], [7.711, 3.6, 4.624]], "Sc": [[7.995, 1.829, 5.292], [3.422, 2.257, 4.913], [9.881, 5.933, 7.214], [8.337, 8.906, 3.812]], "Si": [[2.771, 0.543, 2.594], [9.296, 7.033, 10.421], [0.509, 2.93, 6.444], [5.217, 5.196, 4.511], [0.442, 5.501, 1.416], [5.789, 3.117, 10.117], [1.412, 0.876, 10.622], [6.663, 8.214, 1.039], [2.641, 7.145, 2.038], [3.681, 7.902, 4.753], [0.226, 0.049, 3.845], [6.42, 0.211, 10.118], [9.742, 9.472, 6.493], [0.878, 2.572, 2.298], [5.153, 5.524, 1.522], [1.504, 7.224, 10.125], [7.865, 4.866, 5.592], [1.768, 8.411, 7.278], [9.364, 0.622, 9.122], [8.022, 3.13, 8.208], [2.217, 0.902, 7.885]], "Ti": [[5.631, 10.488, 4.25], [5.295, 1.53, 7.532]]}}, "structure_relaxed_by_dft": {"cubic_cell_side_angstrom": 10.633, "positions_angstrom": {"O": [[0.371, 4.35, 7.104], [2.018, 9.947, 7.712], [0.085, 7.929, 10.312], [2.591, 7.887, 0.563], [8.598, 8.826, 5.697], [2.629, 8.087, 5.974], [4.122, 6.391, 4.776], [9.618, 2.342, 5.908], [10.083, 9.645, 3.069], [3.111, 8.157, 3.226], [4.892, 9.0, 4.939], [8.191, 4.41, 7.23], [5.794, 5.245, 3.019], [6.011, 9.474, 0.321], [5.252, 4.17, 0.613], [3.608, 5.866, 1.847], [7.208, 3.608, 9.565], [5.629, 0.18, 8.68], [5.836, 6.783, 0.803], [1.16, 6.627, 2.401], [3.419, 1.421, 6.965], [2.493, 2.218, 2.735], [0.034, 0.276, 9.963], [1.561, 2.852, 5.272], [0.52, 4.158, 2.308], [8.121, 7.949, 0.229], [6.904, 8.431, 2.571], [9.172, 6.345, 8.958], [9.004, 5.891, 5.404], [5.4, 1.167, 5.495], [0.89, 1.752, 7.524], [0.029, 10.474, 5.461], [8.012, 0.202, 9.899], [9.591, 5.926, 0.995], [0.191, 8.21, 6.936], [0.85, 2.252, 0.734], [4.909, 2.804, 8.839], [7.386, 0.145, 4.072], [2.048, 7.416, 8.578], [9.204, 2.214, 8.74], [1.331, 5.666, 0.001], [2.473, 1.154, 9.475], [2.187, 0.086, 1.152], [5.989, 1.587, 0.237], [7.045, 2.134, 7.269], [0.005, 1.581, 3.21], [4.367, 0.469, 2.942], [9.381, 10.338, 7.743], [4.466, 3.816, 4.851], [6.36, 5.579, 5.619], [1.959, 10.594, 3.797], [7.583, 3.583, 4.66]], "Sc": [[7.877, 1.826, 5.301], [3.34, 2.31, 4.932], [9.9, 5.921, 7.178], [8.381, 8.978, 3.746]], "Si": [[2.813, 0.576, 2.551], [9.343, 7.01, 10.388], [0.416, 2.89, 6.422], [5.198, 5.21, 4.548], [0.465, 5.522, 1.422], [5.807, 3.078, 10.195], [1.363, 0.918, 10.625], [6.714, 8.145, 1.002], [2.65, 7.162, 2.033], [3.687, 7.919, 4.747], [0.315, 0.084, 3.873], [6.415, 0.174, 10.141], [9.826, 9.474, 6.456], [0.907, 2.607, 2.316], [5.161, 5.51, 1.553], [1.541, 7.235, 10.129], [7.812, 4.856, 5.616], [1.793, 8.414, 7.308], [9.345, 0.618, 9.077], [7.972, 3.131, 8.219], [2.178, 0.915, 7.898]], "Ti": [[5.578, 10.53, 4.246], [5.241, 1.535, 7.584]]}}, "run_times": ["a learned potential's quench at 7 K/ps in LAMMPS, 4 melts to a run, 4 runs (398 to 400 atoms): 4,223 to 4,331 s each on 4 vCPUs (AMD EPYC).", "a learned potential's quench of 6 small cells in LAMMPS (80 atoms): 216 s on 4 vCPUs (AMD EPYC).", "r²SCAN relaxation, 6 runs (79 to 82 atoms): 36 to 82 s each on 16 vCPUs (AMD EPYC).", "r²SCAN single point, 6 runs (79 to 82 atoms): 6 to 10 s each on 16 vCPUs (AMD EPYC, Intel Xeon).", "HSE06 single point, 6 runs (79 to 82 atoms): 12 to 26 s each on 16 vCPUs (AMD EPYC, Intel Xeon)."]}